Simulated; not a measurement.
{"series": "Ordered monolayers: R = octyl; bare wurtzite ZnO(10-10); 2.39 molecules per nm²", "what_changes": "the head", "about": "These values are gathered from the members' own records, and the series may have further members that aren't given here. A pair of members is compared in the methods that have both. The methods disagree on it if two put it in opposite orders, each by more than any stated margin, and it's otherwise too close to tell if one is within that margin. Signs are counted likewise. A percentage is null where the mean size is within the margin. Agreement between methods doesn't show that they're right.", "quantities": [{"quantity": "the energy of the equation, per molecule, in eV", "methods_and_checks": ["Plane-wave PAW DFT in VASP 6.6.1, at 0 K with no vibrations. rev-vdW-DF2 relaxed the structures, and r²SCAN+rVV10, optB88-vdW and BEEF-vdW are single points on those. These calculations missed our marks against measured monolayers, as their changes of work function are off by 69 to 87%, mostly too negative, and their energies are unchecked. A second, harder search of 55 random layers found a packing over 0.1 eV lower for 3 of them, by up to 0.3 eV (16%). It moved their changes of work function, which depend strongly on the packing, by about 0.14 eV (12%) on average, and by up to 1.6 eV."], "members": [{"member": "R–PO(OH)₂ → RPO₃H* + H*", "note": "Protons moved as it relaxed. In each cell the molecules have given 3 to the face, where by the equation they give 2. The values are of the relaxed structure.", "rev-vdW-DF2": -3.74, "r²SCAN+rVV10": -4.03, "optB88-vdW": -4.1, "BEEF-vdW": -3.43}, {"member": "R–SO₃H → RSO₃* + H*", "rev-vdW-DF2": -3.22, "r²SCAN+rVV10": -3.5, "optB88-vdW": -3.61, "BEEF-vdW": -3.0}], "agreement": {"margin": 0.1, "all methods": {"on_each_member's_sign": {"agree": 2, "disagree": 0}, "on_each_pair's_order": {"agree": 1, "disagree": 0}}, "r²SCAN+rVV10 against rev-vdW-DF2": {"on_each_member's_sign": {"agree": 2, "disagree": 0}, "on_each_pair's_order": {"agree": 1, "disagree": 0}, "mean_difference": -0.285, "mean_absolute_difference_as_percent_of_the_mean_size": 8.2, "mean_absolute_difference_in_changes_between_members_as_percent_of_their_mean_size": 1.9}, "optB88-vdW against rev-vdW-DF2": {"on_each_member's_sign": {"agree": 2, "disagree": 0}, "on_each_pair's_order": {"agree": 1, "disagree": 0}, "mean_difference": -0.375, "mean_absolute_difference_as_percent_of_the_mean_size": 10.8, "mean_absolute_difference_in_changes_between_members_as_percent_of_their_mean_size": 5.8}, "BEEF-vdW against rev-vdW-DF2": {"on_each_member's_sign": {"agree": 2, "disagree": 0}, "on_each_pair's_order": {"agree": 1, "disagree": 0}, "mean_difference": 0.265, "mean_absolute_difference_as_percent_of_the_mean_size": 7.6, "mean_absolute_difference_in_changes_between_members_as_percent_of_their_mean_size": 17.3}}}, {"quantity": "the change of work function, in eV", "methods_and_checks": ["Plane-wave PAW DFT in VASP 6.6.1, at 0 K with no vibrations. rev-vdW-DF2 relaxed the structures, and r²SCAN+rVV10, optB88-vdW and BEEF-vdW are single points on those. These calculations missed our marks against measured monolayers, as their changes of work function are off by 69 to 87%, mostly too negative, and their energies are unchecked. A second, harder search of 55 random layers found a packing over 0.1 eV lower for 3 of them, by up to 0.3 eV (16%). It moved their changes of work function, which depend strongly on the packing, by about 0.14 eV (12%) on average, and by up to 1.6 eV."], "members": [{"member": "R–PO(OH)₂ → RPO₃H* + H*", "note": "Protons moved as it relaxed. In each cell the molecules have given 3 to the face, where by the equation they give 2. The values are of the relaxed structure.", "rev-vdW-DF2": -0.12, "r²SCAN+rVV10": -0.03, "optB88-vdW": -0.11, "BEEF-vdW": 0.0}, {"member": "R–SO₃H → RSO₃* + H*", "rev-vdW-DF2": 0.25, "r²SCAN+rVV10": 0.32, "optB88-vdW": 0.25, "BEEF-vdW": 0.34}], "agreement": {"margin": 0.3, "all methods": {"on_each_member's_sign": {"agree": 0, "disagree": 0, "too_close_to_tell": 2}, "on_each_pair's_order": {"agree": 1, "disagree": 0}}, "r²SCAN+rVV10 against rev-vdW-DF2": {"on_each_member's_sign": {"agree": 0, "disagree": 0, "too_close_to_tell": 2}, "on_each_pair's_order": {"agree": 1, "disagree": 0}, "mean_difference": 0.08, "mean_absolute_difference_as_percent_of_the_mean_size": null, "mean_absolute_difference_in_changes_between_members_as_percent_of_their_mean_size": 5.4}, "optB88-vdW against rev-vdW-DF2": {"on_each_member's_sign": {"agree": 0, "disagree": 0, "too_close_to_tell": 2}, "on_each_pair's_order": {"agree": 1, "disagree": 0}, "mean_difference": 0.005, "mean_absolute_difference_as_percent_of_the_mean_size": null, "mean_absolute_difference_in_changes_between_members_as_percent_of_their_mean_size": 2.7}, "BEEF-vdW against rev-vdW-DF2": {"on_each_member's_sign": {"agree": 0, "disagree": 0, "too_close_to_tell": 2}, "on_each_pair's_order": {"agree": 1, "disagree": 0}, "mean_difference": 0.105, "mean_absolute_difference_as_percent_of_the_mean_size": null, "mean_absolute_difference_in_changes_between_members_as_percent_of_their_mean_size": 8.1}}}]}